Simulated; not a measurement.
{"material": "Fm-3m Mg₂Sn(111) on Pnna SnWO₄(010)", "family": "junctions of semiconductors and insulators", "design": {"substrate": "SnWO4", "film": "Mg2Sn", "fit": 1}, "method": "One abrupt interface between two stoichiometric slabs in vacuum, at 0 K, with the film strained to the substrate. Indices are on the axes of each space group's standard setting. Each crystal was relaxed beforehand in r²SCAN+rVV10 in VASP. The learned potential PET-MAD ranked its faces and endings, and with D3 chose the arrangement, and but for magnetic metals and some other magnets set the film's thinning and inner displacements and each slab's far face, which DFT holds as they are. r²SCAN+rVV10 in our DFT code (PAW, 480 eV, dipole correction) relaxed up to 6 Å on each side of the interface, and the same atoms of each slab alone, for up to three pairs of endings. The values are those of the pair with the highest work of separation less the cost of its two cuts, which is the potential's less what the bare slabs gain in DFT. Band edges are those of the unstrained bulk crystals in HSE06, plus any spin–orbit shift from r²SCAN in VASP, lined up by the atoms' potentials in each slab's middle, and followed to the interface along any field there.", "check_against_measurements": {"summary": "The valence offsets were compared with published measurements on 103 pairs, whatever face was measured, and the conduction offsets on 40, many of them derived from measured gaps. They were 0.91 and 0.93 eV off (root mean square). Half of the valence offsets were within 0.38 eV, but 19 missed by over 1 eV, and the worst by 3.9 eV. Sorted afterwards, those with a face that is said to be made neutral by a partly filled plane, or with a warning of a field, did no better than predicting no change, and those with a gap of over 6 eV were about 1.2 eV off. The work and the dipole are unchecked. About a fifth of the library was added after this comparison: most of its magnets, ordered alloys and semimetals, every crystal of over 24 atoms, and those with Pr, Nd or a noble gas.", "properties": {"valence offset": {"bar": "missed, with a mean error in a change of 0.92 eV, against a bar of 0.35 and 1.76 for predicting no change", "least_change_taken_as_resolved": "0.95 eV"}, "conduction offset": {"bar": "missed, with a mean error in a change of 0.70 eV, against a bar of 0.35 and 1.42 for predicting no change", "least_change_taken_as_resolved": "0.95 eV"}}}, "known_limit": "Our DFT code often warns that a k-mesh, which is shifted off Γ, lacks the crystal's symmetry. For 107 bulk crystals with that warning, the HSE06 gaps were within 0.1 eV of VASP's. Its effect on the slabs is untested.", "warnings": ["Nothing tests how far the two crystals would react in time, or whether this interface could be grown. Other faces, endings or oxygen contents can give very different values."], "caution": "Some of these results are doubtful; see the notes after them.", "substrate": {"formula": "SnWO4", "space_group": "Pnna", "lattice_lengths_A": [5.564, 11.667, 4.98], "face": "(010)", "cells_in_the_ending": 1, "outer_planes_before_relaxing": "Sn, O₂ at 1.2 Å, O₂ at 2.4 Å, W₂ at 2.9 Å (the cut goes through a plane of Sn₂, and leaves it partly filled, with Sn)", "on_the_relaxed_bare_face": "each element's outermost atom lies at a depth of 0.0 Å for Sn, 0.8 Å for O and 2.5 Å for W", "hse06_gap_eV": 1.78, "r2scan_rvv10_gap_without_spin_orbit_coupling_eV": 1.25, "spin_orbit_coupling_included": true, "bare_ionisation_energy_eV": 5.54, "bare_electron_affinity_eV": 3.76}, "film": {"formula": "Mg2Sn", "space_group": "Fm-3m", "lattice_lengths_A": [6.737, 6.737, 6.737], "face": "(111)", "cells_in_the_ending": 1, "outer_planes_before_relaxing": "Mg, Sn at 1.0 Å, Mg at 1.9 Å", "on_the_relaxed_bare_face": "each element's outermost atom lies at a depth of 0.0 Å for Mg and 0.6 Å for Sn", "note": "The lattice lengths are the unstrained crystal's, and the bare levels the strained film's.", "hse06_gap_eV": 0.04, "r2scan_rvv10_gap_without_spin_orbit_coupling_eV": 0.2, "spin_orbit_coupling_included": true, "bare_ionisation_energy_eV": 3.45, "bare_electron_affinity_eV": 3.41}, "fit": "4 cells of Mg₂Sn(111) on 3 of SnWO₄(010), with [10-1] along [001], in 83.1 Å² and 216 atoms; the film is strained by +4.5% and +1.1% in the plane and −1.1% along its normal", "values": {"valence_offset_eV": 1.64, "conduction_offset_eV": -0.09, "work_of_separation_J_per_m2": 1.36, "shortest_distance_across_A": 1.93, "interface_dipole_eV": -0.44, "alignment": "between types I and II, as the two conduction edges are nearly level"}, "standard_errors": {"valence_offset_eV": 0.2, "conduction_offset_eV": 0.2, "interface_dipole_eV": 0.2}, "definitions": {"valence_offset_eV": "The film's valence edge less the substrate's.", "conduction_offset_eV": "The film's conduction edge less the substrate's.", "work_of_separation_J_per_m2": "The energy to part the interface into two relaxed slabs, with the film still strained.", "shortest_distance_across_A": "The shortest distance between an atom of the substrate and one of the film.", "interface_dipole_eV": "How far joining raises the film's levels against the substrate's, from where a common vacuum level puts them.", "standard_errors": "Rough allowances for tied endings, a field in a slab, charge in r²SCAN's bands or a semimetal's gap on the k-mesh. They aren't statistical, and leave out the method's own error."}, "search": ["the learned potential PET-MAD, with D3's dispersion, relaxed 32 placings, and has a work of separation of 1.29 J/m² for this one", "SnWO₄ ends, before relaxing and in one cell of its face, in Sn, O₂ at 1.2 Å, O₂ at 2.4 Å, W₂ at 2.9 Å (the cut goes through a plane of Sn₂, and leaves it partly filled, with Sn)", "Mg₂Sn ends, before relaxing and in one cell of its face, in Mg, Sn at 1.0 Å, Mg at 1.9 Å"], "other_endings": [], "bonding": "shortest distance across 1.93 Å (Mg–O, the film's atom first); contacts within 1.17 times their covalent radii and 0.7 Å of both atoms' shortest: Mg–O 12.0 per nm² at 1.93–2.07 Å, Sn–Sn 6.0 per nm² at 2.98–3.20 Å, Mg–Sn 1.2 per nm² at 3.16 Å", "structure": {"cell_A": [[4.98, 0.0, 0.0], [0.0, 16.692, 0.0], [0.0, 0.0, 60.48]], "symbols": "Sn O O O O W W O O O O Sn Sn O O O O W W O O O O Sn Sn O O O O W W O O O O Sn Sn O O O O W W O O O O Sn Sn O O O O W W O O O O Sn Sn O O O O W W O O O O Sn Sn O O O O W W O O O O Sn Sn O O O O W W O O O O Sn Sn O O O O W W O O O O Sn Sn O O O O W W O O O O Sn Sn O O O O W W O O O O Sn Sn O O O O W W O O O O Sn Mg Sn Mg Mg Sn Mg Mg Sn Mg Mg Sn Mg Mg Sn Mg Mg Sn Mg Mg Sn Mg Mg Sn Mg Mg Sn Mg Mg Sn Mg Mg Sn Mg Mg Sn Mg Mg Sn Mg Mg Sn Mg Mg Sn Mg Mg Sn Mg Mg Sn Mg Mg Sn Mg Mg Sn Mg Mg Sn Mg Mg Sn Mg Mg Sn Mg Mg Sn Mg Mg Sn Mg", "substrate_atoms": 144, "positions_from_the_learned_potential_A": [[3.76, 3.9, 7.88], [0.46, 4.72, 8.77], [4.38, 2.09, 8.72], [2.32, 0.75, 9.86], [2.75, 3.66, 9.81], [3.7, 1.72, 10.39], [1.23, 4.56, 10.43], [4.81, 0.43, 10.97], [0.26, 3.18, 11.0], [1.99, 5.02, 12.12], [2.98, 2.25, 12.06], [3.59, 4.17, 13.29], [1.39, 1.39, 13.29], [2.98, 0.55, 14.51], [2.0, 3.33, 14.51], [4.98, 4.86, 15.65], [0.0, 2.08, 15.65], [1.24, 3.68, 16.21], [3.73, 0.89, 16.21], [2.49, 4.86, 16.76], [2.49, 2.08, 16.76], [4.49, 0.55, 17.91], [0.49, 3.33, 17.91], [3.88, 4.17, 19.12], [1.1, 1.39, 19.12], [0.49, 5.01, 20.34], [4.49, 2.23, 20.34], [2.49, 0.7, 21.48], [2.49, 3.48, 21.48], [3.73, 1.89, 22.04], [1.24, 4.67, 22.04], [0.0, 0.7, 22.6], [4.98, 3.48, 22.6], [2.0, 5.01, 23.74], [2.98, 2.23, 23.74], [3.59, 4.17, 24.96], [1.39, 1.39, 24.96], [2.98, 0.63, 26.26], [2.05, 3.34, 26.27], [0.28, 5.13, 27.52], [4.82, 2.41, 27.56], [1.35, 3.76, 27.93], [3.72, 0.99, 27.9], [2.82, 4.72, 28.55], [2.29, 1.96, 28.57], [4.41, 0.7, 29.69], [0.76, 3.58, 29.79], [1.12, 1.47, 30.65], [3.76, 9.47, 7.88], [0.46, 10.29, 8.77], [4.38, 7.65, 8.72], [2.32, 6.31, 9.86], [2.75, 9.22, 9.81], [3.7, 7.29, 10.39], [1.23, 10.12, 10.43], [4.81, 5.99, 10.97], [0.26, 8.75, 11.0], [1.99, 10.58, 12.12], [2.98, 7.81, 12.06], [3.59, 9.74, 13.29], [1.39, 6.95, 13.29], [2.98, 6.12, 14.51], [2.0, 8.9, 14.51], [4.98, 10.43, 15.65], [0.0, 7.65, 15.65], [1.24, 9.24, 16.21], [3.73, 6.46, 16.21], [2.49, 10.43, 16.76], [2.49, 7.65, 16.76], [4.49, 6.12, 17.91], [0.49, 8.9, 17.91], [3.88, 9.74, 19.12], [1.1, 6.95, 19.12], [0.49, 10.57, 20.34], [4.49, 7.79, 20.34], [2.49, 6.26, 21.48], [2.49, 9.05, 21.48], [3.73, 7.45, 22.04], [1.24, 10.23, 22.04], [0.0, 6.26, 22.6], [4.98, 9.05, 22.6], [2.0, 10.57, 23.74], [2.98, 7.79, 23.74], [3.59, 9.74, 24.96], [1.39, 6.95, 24.96], [3.0, 6.13, 26.25], [1.99, 8.91, 26.24], [0.2, 10.75, 27.28], [4.8, 7.92, 27.39], [1.22, 9.41, 27.9], [3.66, 6.63, 27.91], [2.66, 10.41, 28.51], [2.34, 7.64, 28.5], [4.39, 6.4, 29.7], [0.46, 9.23, 29.56], [4.42, 7.95, 31.11], [3.76, 15.03, 7.88], [0.46, 15.85, 8.77], [4.38, 13.21, 8.72], [2.32, 11.88, 9.86], [2.75, 14.79, 9.81], [3.7, 12.85, 10.39], [1.23, 15.69, 10.43], [4.81, 11.55, 10.97], [0.26, 14.31, 11.0], [1.99, 16.15, 12.12], [2.98, 13.38, 12.06], [3.59, 15.3, 13.29], [1.39, 12.52, 13.29], [2.98, 11.68, 14.51], [2.0, 14.46, 14.51], [4.98, 15.99, 15.65], [0.0, 13.21, 15.65], [1.24, 14.8, 16.21], [3.73, 12.02, 16.21], [2.49, 15.99, 16.76], [2.49, 13.21, 16.76], [4.49, 11.68, 17.91], [0.49, 14.46, 17.91], [3.88, 15.3, 19.12], [1.1, 12.52, 19.12], [0.49, 16.14, 20.34], [4.49, 13.36, 20.34], [2.49, 11.83, 21.48], [2.49, 14.61, 21.48], [3.73, 13.02, 22.04], [1.24, 15.8, 22.04], [0.0, 11.83, 22.6], [4.98, 14.61, 22.6], [2.0, 16.14, 23.74], [2.98, 13.36, 23.74], [3.59, 15.3, 24.96], [1.39, 12.52, 24.96], [2.98, 11.7, 26.16], [1.98, 14.58, 26.19], [0.21, 16.35, 27.41], [4.79, 13.57, 27.2], [1.25, 14.92, 27.9], [3.72, 12.25, 27.79], [2.7, 15.9, 28.57], [2.32, 13.22, 28.38], [4.47, 12.02, 29.46], [0.38, 14.61, 29.49], [1.07, 12.8, 31.14], [1.58, 15.55, 52.6], [4.07, 0.24, 52.03], [1.59, 1.63, 50.96], [4.07, 0.25, 49.07], [1.58, 1.63, 48.08], [1.58, 15.53, 47.14], [1.58, 1.63, 45.18], [1.58, 15.54, 44.24], [4.07, 0.23, 43.3], [1.58, 15.54, 41.34], [4.07, 0.24, 40.39], [1.58, 1.62, 39.45], [4.07, 0.24, 37.49], [1.58, 1.63, 36.55], [1.62, 15.46, 35.44], [1.51, 1.48, 33.7], [1.68, 15.5, 32.45], [3.82, 15.58, 30.27], [4.07, 3.04, 52.6], [1.58, 4.41, 52.03], [4.08, 5.81, 50.96], [1.58, 4.42, 49.07], [4.07, 5.8, 48.08], [4.07, 3.01, 47.14], [4.07, 5.81, 45.18], [4.07, 3.02, 44.24], [1.58, 4.4, 43.3], [4.07, 3.02, 41.34], [1.58, 4.41, 40.39], [4.07, 5.79, 39.45], [1.58, 4.42, 37.49], [4.07, 5.8, 36.55], [4.06, 3.02, 35.58], [4.14, 5.72, 33.69], [3.98, 2.89, 32.68], [1.52, 4.32, 32.09], [1.58, 7.21, 52.6], [4.07, 8.59, 52.03], [1.59, 9.98, 50.96], [4.07, 8.59, 49.07], [1.58, 9.97, 48.08], [1.58, 7.18, 47.14], [1.58, 9.98, 45.18], [1.58, 7.19, 44.24], [4.07, 8.58, 43.3], [1.58, 7.2, 41.34], [4.07, 8.58, 40.39], [1.58, 9.97, 39.45], [4.07, 8.59, 37.49], [1.58, 9.97, 36.55], [1.57, 7.2, 35.57], [1.65, 9.99, 33.58], [1.69, 7.1, 32.68], [4.07, 4.51, 30.07], [4.07, 11.38, 52.6], [1.58, 12.76, 52.03], [4.08, 14.15, 50.96], [1.58, 12.77, 49.07], [4.07, 14.15, 48.08], [4.07, 11.36, 47.14], [4.07, 14.15, 45.18], [4.07, 11.36, 44.24], [1.58, 12.75, 43.3], [4.07, 11.37, 41.34], [1.58, 12.76, 40.39], [4.07, 14.14, 39.45], [1.58, 12.76, 37.49], [4.07, 14.15, 36.55], [4.08, 11.36, 35.66], [4.08, 14.17, 33.48], [4.15, 11.31, 32.87], [3.55, 10.51, 30.27]], "relaxed_positions_A": [[3.76, 3.9, 7.88], [0.46, 4.72, 8.77], [4.38, 2.09, 8.72], [2.32, 0.75, 9.86], [2.75, 3.66, 9.81], [3.7, 1.72, 10.39], [1.23, 4.56, 10.43], [4.81, 0.43, 10.97], [0.26, 3.18, 11.0], [1.99, 5.02, 12.12], [2.98, 2.25, 12.06], [3.59, 4.17, 13.29], [1.39, 1.39, 13.29], [2.98, 0.55, 14.51], [2.0, 3.33, 14.51], [4.98, 4.86, 15.65], [0.0, 2.08, 15.65], [1.24, 3.68, 16.21], [3.73, 0.89, 16.21], [2.49, 4.86, 16.76], [2.49, 2.08, 16.76], [4.49, 0.55, 17.91], [0.49, 3.33, 17.91], [3.88, 4.17, 19.12], [1.1, 1.39, 19.12], [0.49, 5.01, 20.34], [4.49, 2.23, 20.34], [2.49, 0.7, 21.48], [2.49, 3.48, 21.48], [3.73, 1.89, 22.04], [1.24, 4.67, 22.04], [0.0, 0.7, 22.6], [4.98, 3.48, 22.6], [2.0, 5.01, 23.74], [2.98, 2.23, 23.74], [3.59, 4.17, 24.96], [1.39, 1.39, 24.96], [2.97, 0.62, 26.2], [1.99, 3.33, 26.18], [0.24, 5.03, 27.52], [4.83, 2.34, 27.58], [1.31, 3.62, 27.87], [3.78, 0.8, 27.85], [2.76, 4.66, 28.44], [2.32, 1.97, 28.53], [4.38, 0.67, 29.69], [0.79, 3.55, 29.86], [1.27, 1.31, 30.44], [3.76, 9.47, 7.88], [0.46, 10.29, 8.77], [4.38, 7.65, 8.72], [2.32, 6.31, 9.86], [2.75, 9.22, 9.81], [3.7, 7.29, 10.39], [1.23, 10.12, 10.43], [4.81, 5.99, 10.97], [0.26, 8.75, 11.0], [1.99, 10.58, 12.12], [2.98, 7.81, 12.06], [3.59, 9.74, 13.29], [1.39, 6.95, 13.29], [2.98, 6.12, 14.51], [2.0, 8.9, 14.51], [4.98, 10.43, 15.65], [0.0, 7.65, 15.65], [1.24, 9.24, 16.21], [3.73, 6.46, 16.21], [2.49, 10.43, 16.76], [2.49, 7.65, 16.76], [4.49, 6.12, 17.91], [0.49, 8.9, 17.91], [3.88, 9.74, 19.12], [1.1, 6.95, 19.12], [0.49, 10.57, 20.34], [4.49, 7.79, 20.34], [2.49, 6.26, 21.48], [2.49, 9.05, 21.48], [3.73, 7.45, 22.04], [1.24, 10.23, 22.04], [0.0, 6.26, 22.6], [4.98, 9.05, 22.6], [2.0, 10.57, 23.74], [2.98, 7.79, 23.74], [3.59, 9.74, 24.96], [1.39, 6.95, 24.96], [3.0, 6.08, 26.22], [2.01, 8.85, 26.15], [0.23, 10.68, 27.25], [4.92, 7.78, 27.37], [1.28, 9.34, 27.86], [3.73, 6.52, 27.89], [2.71, 10.35, 28.46], [2.44, 7.62, 28.44], [4.29, 6.17, 29.71], [0.53, 9.14, 29.49], [3.96, 7.62, 31.26], [3.76, 15.03, 7.88], [0.46, 15.85, 8.77], [4.38, 13.21, 8.72], [2.32, 11.88, 9.86], [2.75, 14.79, 9.81], [3.7, 12.85, 10.39], [1.23, 15.69, 10.43], [4.81, 11.55, 10.97], [0.26, 14.31, 11.0], [1.99, 16.15, 12.12], [2.98, 13.38, 12.06], [3.59, 15.3, 13.29], [1.39, 12.52, 13.29], [2.98, 11.68, 14.51], [2.0, 14.46, 14.51], [4.98, 15.99, 15.65], [0.0, 13.21, 15.65], [1.24, 14.8, 16.21], [3.73, 12.02, 16.21], [2.49, 15.99, 16.76], [2.49, 13.21, 16.76], [4.49, 11.68, 17.91], [0.49, 14.46, 17.91], [3.88, 15.3, 19.12], [1.1, 12.52, 19.12], [0.49, 16.14, 20.34], [4.49, 13.36, 20.34], [2.49, 11.83, 21.48], [2.49, 14.61, 21.48], [3.73, 13.02, 22.04], [1.24, 15.8, 22.04], [0.0, 11.83, 22.6], [4.98, 14.61, 22.6], [2.0, 16.14, 23.74], [2.98, 13.36, 23.74], [3.59, 15.3, 24.96], [1.39, 12.52, 24.96], [2.97, 11.66, 26.16], [2.0, 14.55, 26.14], [0.18, 16.29, 27.34], [4.84, 13.49, 27.2], [1.25, 14.77, 27.9], [3.75, 12.17, 27.82], [2.65, 15.95, 28.54], [2.38, 13.24, 28.42], [4.47, 11.91, 29.45], [0.38, 14.7, 29.49], [1.39, 12.48, 31.52], [1.48, 15.36, 52.61], [3.97, 0.05, 52.04], [1.49, 1.44, 50.97], [3.97, 0.06, 49.07], [1.48, 1.44, 48.09], [1.48, 15.34, 47.14], [1.48, 1.44, 45.19], [1.48, 15.35, 44.24], [3.97, 0.04, 43.3], [1.48, 15.35, 41.34], [3.97, 0.05, 40.4], [1.48, 1.43, 39.45], [3.97, 0.05, 37.5], [1.48, 1.44, 36.55], [1.57, 15.31, 35.51], [1.38, 1.31, 33.6], [1.81, 15.26, 32.55], [3.75, 15.53, 30.24], [3.97, 2.84, 52.61], [1.48, 4.22, 52.04], [3.98, 5.62, 50.97], [1.48, 4.23, 49.07], [3.97, 5.61, 48.09], [3.97, 2.82, 47.14], [3.97, 5.62, 45.19], [3.97, 2.83, 44.24], [1.48, 4.21, 43.3], [3.97, 2.83, 41.34], [1.48, 4.22, 40.4], [3.97, 5.6, 39.45], [1.48, 4.22, 37.5], [3.97, 5.61, 36.55], [3.94, 2.8, 35.56], [3.93, 5.41, 33.7], [3.82, 2.72, 32.63], [1.31, 4.09, 31.76], [1.48, 7.02, 52.61], [3.97, 8.4, 52.04], [1.49, 9.79, 50.97], [3.97, 8.4, 49.07], [1.48, 9.78, 48.09], [1.48, 6.99, 47.14], [1.48, 9.79, 45.19], [1.48, 7.0, 44.24], [3.97, 8.39, 43.3], [1.48, 7.01, 41.34], [3.97, 8.39, 40.4], [1.48, 9.78, 39.45], [3.97, 8.4, 37.5], [1.48, 9.78, 36.55], [1.46, 6.98, 35.65], [1.45, 9.66, 33.59], [1.41, 6.8, 32.78], [3.94, 4.22, 29.94], [3.97, 11.19, 52.61], [1.48, 12.57, 52.04], [3.98, 13.96, 50.97], [1.48, 12.58, 49.07], [3.97, 13.96, 48.09], [3.97, 11.17, 47.14], [3.97, 13.96, 45.19], [3.97, 11.17, 44.24], [1.48, 12.56, 43.3], [3.97, 11.18, 41.34], [1.48, 12.56, 40.4], [3.97, 13.95, 39.45], [1.48, 12.57, 37.5], [3.97, 13.96, 36.55], [3.96, 11.18, 35.68], [4.2, 13.93, 33.57], [3.95, 11.08, 32.85], [3.92, 10.16, 30.05]], "largest_force_eV_per_A": 0.042}, "notes_on_the_results": {"warnings": ["SnWO₄'s bare levels, and so the dipole, are those of its partly filled plane, and may be far from a real surface's. So may the line-up, where the crystals hardly bond.", "r²SCAN all but closes Mg₂Sn's gap, so its edges are less sure.", "In r²SCAN's narrower gaps the two crystals' bands overlap, so charge that passes between them may make the offsets too small.", "The joined cell has rearranged, moving an atom of Sn in SnWO₄ by 2.3 Å and an atom of Mg in Mg₂Sn by 4.6 Å, and another search could end elsewhere.", "The crystals have begun to react or mix, and the values include that. These atoms have lost at least half of their shortest bonds to their own crystal, and are bonded to the other: 1 Sn of SnWO₄ (from O to Sn) and 1 Mg of Mg₂Sn (from Sn to O)."]}, "run_times": ["structure search with the learned potential PET-MAD and D3 (216 atoms): 1,168 s on 16 vCPUs (AMD EPYC).", "r²SCAN+rVV10 potentials and edges of a bulk crystal in our DFT code, 2 runs (3 to 24 atoms): 4 to 9 s each on 16 vCPUs (AMD EPYC).", "HSE06 band edges of a bulk crystal in our DFT code (24 atoms): 11 s on 60 vCPUs (AMD EPYC).", "HSE06 band edges of a bulk crystal in our DFT code (3 atoms): 6 s on 16 vCPUs (AMD EPYC).", "r²SCAN+rVV10 relaxation of a slab in our DFT code, 3 runs (72 to 216 atoms): 55 to 3,262 s each on 16 vCPUs (Intel Xeon).", "r²SCAN+rVV10 single point of a slab in our DFT code, 3 runs (72 to 216 atoms): 46 to 516 s each on 16 vCPUs (Intel Xeon)."]}